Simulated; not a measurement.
{"series": "Thermal ALD from Mo(N(CH3)2)4 and Si2Cl6 and then H2", "what_changes": "the film or its face", "about": "These values are gathered from the members' own records, and the series may have further members that aren't given here. A pair of members is compared in the methods that have both. The methods disagree on it if two put it in opposite orders, each by more than any stated margin, and it's otherwise too close to tell if one is within that margin. Signs are counted likewise. A percentage is null where the mean size is within the margin. Agreement between methods doesn't show that they're right.", "quantities": [{"quantity": "the lowest temperature at which the precursor by itself goes on depositing its metal, or a carbide, nitride, oxide or phosphide of it, in K", "methods_and_checks": ["Our own mean-field simulations of thermal ALD on one face of the film, every 25 °C from 50 to 650 °C, with rate constants from plane-wave DFT: rev-vdW-DF2's structures and vibrations, and each functional's single points. Doses are 10 Pa of the precursor for 2 s and 100 Pa of each co-reactant for 10 s. optB88-vdW is close kin to rev-vdW-DF2, and RPBE has no dispersion, which can give a molecule a false barrier to landing. The model has only the film's own surface and buries free carbon only where a quantity says so, so it can miss the decomposition that ends a real window. It assumes that by-products never return, so that an uphill cycle can run, that a dose of Si or B limits itself, and that just one layer of a compound film can react in a cycle, and mixes freely. It also assumes that H and a co-reactant's own species don't crowd the precursor's, though in DFT's layers they do. Many windows rest on that, so a note gives rev-vdW-DF2's value with shared crowding where it differs. Each cycle has its own list of steps, whose choice can change a carbon-bearing precursor's growth hundreds of times, and decide whether there is any. A full layer can jam, since a step's products need their whole size in it, which can give a false lack of growth. Growth can be very sensitive to those sizes: making one residue 7% smaller cut one cycle's a hundredfold, and giving fragments that differ only in H their own sizes, in place of one, moved some onsets by over 200 K, in several functionals alike. Growth counts as the film's where it's near its composition, the precursor doesn't go on depositing with its residues, and no one foreign solid stays favoured, with over one atom a nm² of its foreign elements on the face, through all the doses (in unlimited growth, the precursor's) of the last cycle, or of most of the last ones where they swing. One usually is after some dose, so a real film may be impure. Growth doesn't count as self-limited where a longer dose of the precursor, or of a co-reactant with Al or Zn, was found to raise the deposit steeply, to several layers. All four functionals put every checked deposition from a halide, a carbonyl or RuO4 too far uphill, by about half of its enthalpy's mean size, so a lack of growth, or etching, may be false even where they agree. This model missed our pass mark against published processes (70% of each outcome right, and temperatures within 50 K, better than guessing their median and 75% in order). So did an earlier version, whose cases guided its changes. It ran at its own doses, on flat faces, and is fitted to no case, but wasn't built blind to any. Growth counted, self-limited or not, at any temperature that the paper tried, unless one foreign solid stayed favoured. The figures are rev-vdW-DF2's. Its new cases are too few for a pass. Of 6 processes that grew the metal, it grew it in 3, but all of those are just old cases with one more dose. In 6 that grew an oxide or a nitride, it grew no metal, but nothing else either. For 7 precursors, its temperatures of decomposition were a mean 219 K from the published ones (42% of the absolute temperature; +162 K with its sign), or 120 K (23%; +40 K) if their carbon can become graphite, against 85 K for guessing their median. Many of the published ones are only upper bounds, and one is disputed. On the old cases, which are no test of the changes, it grew the metal in 19 of the 24 that did (RPBE in 4, and rev-vdW-DF2 in 2 if every adsorbate crowds every other), and wrongly in 3 of the 11 that didn't. It was off by 78 K (16%; +58 K) in 18 lowest reported temperatures of growth, against 47 K for guessing, and by 267 K (50%; +255 K) in 8 of decomposition, or 126 K (24%; +37 K) with graphite, against 86 K. Temperatures outside 50 to 650 °C count as those ends, and without graphite 9 of the 15 precursors didn't decompose below 650 °C. Most of the processes that grew the metal burn the ligands of Ru, Rh or Ir, and none confirms the model's growth from a chloride, or of a silicide or an aluminide. The model also missed our pass mark on published processes for Co, Cu, Ni, Pt, W and four nitrides, with no silicide or aluminide among them. They were listed beforehand, but the model was then changed after runs on closely related cycles, and a few weren't calculated. In rev-vdW-DF2 it grew the metal in 13 of 15 that did (7 if every adsorbate crowds every other, and 4 in RPBE), though two of those were only a Cu precursor's own decomposition. The count stayed at 13 until more of nitrogen's steps were added, which made it 14, but that came after these results had been seen, so the gain is no test. It grew the metal in just 2 of 12 more that had been set aside as poorer tests. It grew a conducting nitride in 2 of 10 that did, and only from 450 °C. Of 28 that gave an oxide, another nitride or nothing, it wrongly grew the conductor in 11 (4 with that crowding), and nothing in 14. With O₂ or O₃ as the only co-reactant, all 12 processes of Co, Cu, Ni and W really gave oxides, but it gave the metal in 7. It was off by a mean 122 K (23% of the absolute temperature; +89 K with its sign) in 11 lowest reported temperatures of growth, most of all on the nitrides, against 79 K for guessing their median. In 11 temperatures of decomposition, many only bounds and none on Cu or Ni, it was off by 264 K (51%; +264 K), or 135 K (26%; +84 K) with graphite, against 66 K. Those figures count as 650 °C the 2 that didn't grow below that, and the 7 that didn't decompose (1 with graphite)."], "members": [{"member": "Mo₃Si(110)", "note": "No temperature can be given in RPBE. Any metal from the precursor by itself grows at this compound face's rates, though it would soon cover the face, so such growth may be false. The precursor's carbon has no sink in the model's main runs, so any that stays shuts the face, and limits the growth by assumption. A lack of deposition by the precursor alone, or a window's upper end, is therefore no sign that it's stable. In the other limit, if its carbon can also become graphite with no barrier, which may be too easy, the precursor alone first goes on depositing at 100 °C in rev-vdW-DF2. Only bare C atoms and chains become graphite, so any other fragments can jam the face, and delay that by over 100 K. Near or below the simulated amounts of N*, DFT's layers rebuild the face or react, so their saturation is unsure, and a real face may go on reacting.", "rev-vdW-DF2": 398.0, "r²SCAN+rVV10": 473.0, "optB88-vdW": 448.0}, {"member": "Mo₅Si₃(110)", "note": "No temperature can be given in RPBE. Any metal from the precursor by itself grows at this compound face's rates, though it would soon cover the face, so such growth may be false. The precursor's carbon has no sink in the model's main runs, so any that stays shuts the face, and limits the growth by assumption. A lack of deposition by the precursor alone, or a window's upper end, is therefore no sign that it's stable. In the other limit, if its carbon can also become graphite with no barrier, which may be too easy, the precursor alone first goes on depositing at 200 °C in rev-vdW-DF2. Only bare C atoms and chains become graphite, so any other fragments can jam the face, and delay that by over 100 K.", "rev-vdW-DF2": 473.0, "r²SCAN+rVV10": 498.0, "optB88-vdW": 473.0}, {"member": "hexagonal MoSi₂(10-11)", "note": "No temperature can be given in RPBE. Perhaps lower in rev-vdW-DF2 and optB88-vdW. Any metal from the precursor by itself grows at this compound face's rates, though it would soon cover the face, so such growth may be false. The precursor's carbon has no sink in the model's main runs, so any that stays shuts the face, and limits the growth by assumption. A lack of deposition by the precursor alone, or a window's upper end, is therefore no sign that it's stable. In the other limit, if its carbon can also become graphite with no barrier, which may be too easy, the precursor alone first goes on depositing at 50 °C in rev-vdW-DF2. Only bare C atoms and chains become graphite, so any other fragments can jam the face, and delay that by over 100 K. Near or below the simulated amounts of N*, DFT's layers rebuild the face or react, so their saturation is unsure, and a real face may go on reacting.", "rev-vdW-DF2": 323.0, "r²SCAN+rVV10": 348.0, "optB88-vdW": 323.0}, {"member": "tetragonal MoSi₂(110)", "note": "No temperature can be given in RPBE. Any metal from the precursor by itself grows at this compound face's rates, though it would soon cover the face, so such growth may be false. The precursor's carbon has no sink in the model's main runs, so any that stays shuts the face, and limits the growth by assumption. A lack of deposition by the precursor alone, or a window's upper end, is therefore no sign that it's stable. In the other limit, if its carbon can also become graphite with no barrier, which may be too easy, the precursor alone first goes on depositing at 225 °C in rev-vdW-DF2. Only bare C atoms and chains become graphite, so any other fragments can jam the face, and delay that by over 100 K.", "rev-vdW-DF2": 498.0, "r²SCAN+rVV10": 523.0, "optB88-vdW": 473.0}, {"member": "tetragonal MoSi₂(112)", "note": "No temperature can be given in RPBE. Any metal from the precursor by itself grows at this compound face's rates, though it would soon cover the face, so such growth may be false. The precursor's carbon has no sink in the model's main runs, so any that stays shuts the face, and limits the growth by assumption. A lack of deposition by the precursor alone, or a window's upper end, is therefore no sign that it's stable. In the other limit, if its carbon can also become graphite with no barrier, which may be too easy, the precursor alone first goes on depositing at 175 °C in rev-vdW-DF2. Only bare C atoms and chains become graphite, so any other fragments can jam the face, and delay that by over 100 K.", "rev-vdW-DF2": 448.0, "r²SCAN+rVV10": 498.0, "optB88-vdW": 448.0}], "agreement": {"margin": 25.0, "all methods": {"on_each_member's_sign": {"agree": 5, "disagree": 0}, "on_each_pair's_order": {"agree": 4, "disagree": 0, "too_close_to_tell": 6}}, "r²SCAN+rVV10 against rev-vdW-DF2": {"on_each_member's_sign": {"agree": 5, "disagree": 0}, "on_each_pair's_order": {"agree": 5, "disagree": 0, "too_close_to_tell": 5}, "mean_difference": 40.0, "mean_absolute_difference_as_percent_of_the_mean_size": 9.3, "mean_absolute_difference_in_changes_between_members_as_percent_of_their_mean_size": 29.4}, "optB88-vdW against rev-vdW-DF2": {"on_each_member's_sign": {"agree": 5, "disagree": 0}, "on_each_pair's_order": {"agree": 4, "disagree": 0, "too_close_to_tell": 6}, "mean_difference": 5.0, "mean_absolute_difference_as_percent_of_the_mean_size": 3.5, "mean_absolute_difference_in_changes_between_members_as_percent_of_their_mean_size": 35.3}}}, {"quantity": "the lowest temperature at which one dose of the precursor by itself leaves a C atom a nm² in broken ligands, in K", "methods_and_checks": ["Our own mean-field simulations of thermal ALD on one face of the film, every 25 °C from 50 to 650 °C, with rate constants from plane-wave DFT: rev-vdW-DF2's structures and vibrations, and each functional's single points. Doses are 10 Pa of the precursor for 2 s and 100 Pa of each co-reactant for 10 s. optB88-vdW is close kin to rev-vdW-DF2, and RPBE has no dispersion, which can give a molecule a false barrier to landing. The model has only the film's own surface and buries free carbon only where a quantity says so, so it can miss the decomposition that ends a real window. It assumes that by-products never return, so that an uphill cycle can run, that a dose of Si or B limits itself, and that just one layer of a compound film can react in a cycle, and mixes freely. It also assumes that H and a co-reactant's own species don't crowd the precursor's, though in DFT's layers they do. Many windows rest on that, so a note gives rev-vdW-DF2's value with shared crowding where it differs. Each cycle has its own list of steps, whose choice can change a carbon-bearing precursor's growth hundreds of times, and decide whether there is any. A full layer can jam, since a step's products need their whole size in it, which can give a false lack of growth. Growth can be very sensitive to those sizes: making one residue 7% smaller cut one cycle's a hundredfold, and giving fragments that differ only in H their own sizes, in place of one, moved some onsets by over 200 K, in several functionals alike. Growth counts as the film's where it's near its composition, the precursor doesn't go on depositing with its residues, and no one foreign solid stays favoured, with over one atom a nm² of its foreign elements on the face, through all the doses (in unlimited growth, the precursor's) of the last cycle, or of most of the last ones where they swing. One usually is after some dose, so a real film may be impure. Growth doesn't count as self-limited where a longer dose of the precursor, or of a co-reactant with Al or Zn, was found to raise the deposit steeply, to several layers. All four functionals put every checked deposition from a halide, a carbonyl or RuO4 too far uphill, by about half of its enthalpy's mean size, so a lack of growth, or etching, may be false even where they agree. This model missed our pass mark against published processes (70% of each outcome right, and temperatures within 50 K, better than guessing their median and 75% in order). So did an earlier version, whose cases guided its changes. It ran at its own doses, on flat faces, and is fitted to no case, but wasn't built blind to any. Growth counted, self-limited or not, at any temperature that the paper tried, unless one foreign solid stayed favoured. The figures are rev-vdW-DF2's. Its new cases are too few for a pass. Of 6 processes that grew the metal, it grew it in 3, but all of those are just old cases with one more dose. In 6 that grew an oxide or a nitride, it grew no metal, but nothing else either. For 7 precursors, its temperatures of decomposition were a mean 219 K from the published ones (42% of the absolute temperature; +162 K with its sign), or 120 K (23%; +40 K) if their carbon can become graphite, against 85 K for guessing their median. Many of the published ones are only upper bounds, and one is disputed. On the old cases, which are no test of the changes, it grew the metal in 19 of the 24 that did (RPBE in 4, and rev-vdW-DF2 in 2 if every adsorbate crowds every other), and wrongly in 3 of the 11 that didn't. It was off by 78 K (16%; +58 K) in 18 lowest reported temperatures of growth, against 47 K for guessing, and by 267 K (50%; +255 K) in 8 of decomposition, or 126 K (24%; +37 K) with graphite, against 86 K. Temperatures outside 50 to 650 °C count as those ends, and without graphite 9 of the 15 precursors didn't decompose below 650 °C. Most of the processes that grew the metal burn the ligands of Ru, Rh or Ir, and none confirms the model's growth from a chloride, or of a silicide or an aluminide. The model also missed our pass mark on published processes for Co, Cu, Ni, Pt, W and four nitrides, with no silicide or aluminide among them. They were listed beforehand, but the model was then changed after runs on closely related cycles, and a few weren't calculated. In rev-vdW-DF2 it grew the metal in 13 of 15 that did (7 if every adsorbate crowds every other, and 4 in RPBE), though two of those were only a Cu precursor's own decomposition. The count stayed at 13 until more of nitrogen's steps were added, which made it 14, but that came after these results had been seen, so the gain is no test. It grew the metal in just 2 of 12 more that had been set aside as poorer tests. It grew a conducting nitride in 2 of 10 that did, and only from 450 °C. Of 28 that gave an oxide, another nitride or nothing, it wrongly grew the conductor in 11 (4 with that crowding), and nothing in 14. With O₂ or O₃ as the only co-reactant, all 12 processes of Co, Cu, Ni and W really gave oxides, but it gave the metal in 7. It was off by a mean 122 K (23% of the absolute temperature; +89 K with its sign) in 11 lowest reported temperatures of growth, most of all on the nitrides, against 79 K for guessing their median. In 11 temperatures of decomposition, many only bounds and none on Cu or Ni, it was off by 264 K (51%; +264 K), or 135 K (26%; +84 K) with graphite, against 66 K. Those figures count as 650 °C the 2 that didn't grow below that, and the 7 that didn't decompose (1 with graphite)."], "members": [{"member": "Mo₃Si(110)", "note": "None up to 923 K in RPBE. Perhaps lower in rev-vdW-DF2, r²SCAN+rVV10 and optB88-vdW. Any metal from the precursor by itself grows at this compound face's rates, though it would soon cover the face, so such growth may be false. The precursor's carbon has no sink in the model's main runs, so any that stays shuts the face, and limits the growth by assumption. A lack of deposition by the precursor alone, or a window's upper end, is therefore no sign that it's stable. In the other limit, if its carbon can also become graphite with no barrier, which may be too easy, the precursor alone first goes on depositing at 100 °C in rev-vdW-DF2. Only bare C atoms and chains become graphite, so any other fragments can jam the face, and delay that by over 100 K. Near or below the simulated amounts of N*, DFT's layers rebuild the face or react, so their saturation is unsure, and a real face may go on reacting.", "r²SCAN+rVV10": 323.0, "optB88-vdW": 323.0}, {"member": "Mo₅Si₃(110)", "note": "None up to 923 K in RPBE. Perhaps lower in rev-vdW-DF2, r²SCAN+rVV10 and optB88-vdW. Any metal from the precursor by itself grows at this compound face's rates, though it would soon cover the face, so such growth may be false. The precursor's carbon has no sink in the model's main runs, so any that stays shuts the face, and limits the growth by assumption. A lack of deposition by the precursor alone, or a window's upper end, is therefore no sign that it's stable. In the other limit, if its carbon can also become graphite with no barrier, which may be too easy, the precursor alone first goes on depositing at 200 °C in rev-vdW-DF2. Only bare C atoms and chains become graphite, so any other fragments can jam the face, and delay that by over 100 K.", "r²SCAN+rVV10": 323.0, "optB88-vdW": 323.0}, {"member": "hexagonal MoSi₂(10-11)", "note": "None up to 923 K in RPBE. Perhaps lower in rev-vdW-DF2, r²SCAN+rVV10 and optB88-vdW. With shared crowding, none. Any metal from the precursor by itself grows at this compound face's rates, though it would soon cover the face, so such growth may be false. The precursor's carbon has no sink in the model's main runs, so any that stays shuts the face, and limits the growth by assumption. A lack of deposition by the precursor alone, or a window's upper end, is therefore no sign that it's stable. In the other limit, if its carbon can also become graphite with no barrier, which may be too easy, the precursor alone first goes on depositing at 50 °C in rev-vdW-DF2. Only bare C atoms and chains become graphite, so any other fragments can jam the face, and delay that by over 100 K. Near or below the simulated amounts of N*, DFT's layers rebuild the face or react, so their saturation is unsure, and a real face may go on reacting.", "r²SCAN+rVV10": 323.0, "optB88-vdW": 323.0}, {"member": "tetragonal MoSi₂(110)", "note": "None up to 923 K in RPBE. Perhaps lower in rev-vdW-DF2, r²SCAN+rVV10 and optB88-vdW. Any metal from the precursor by itself grows at this compound face's rates, though it would soon cover the face, so such growth may be false. The precursor's carbon has no sink in the model's main runs, so any that stays shuts the face, and limits the growth by assumption. A lack of deposition by the precursor alone, or a window's upper end, is therefore no sign that it's stable. In the other limit, if its carbon can also become graphite with no barrier, which may be too easy, the precursor alone first goes on depositing at 225 °C in rev-vdW-DF2. Only bare C atoms and chains become graphite, so any other fragments can jam the face, and delay that by over 100 K.", "r²SCAN+rVV10": 323.0, "optB88-vdW": 323.0}, {"member": "tetragonal MoSi₂(112)", "note": "None up to 923 K in RPBE. Perhaps lower in rev-vdW-DF2, r²SCAN+rVV10 and optB88-vdW. With shared crowding, none. Any metal from the precursor by itself grows at this compound face's rates, though it would soon cover the face, so such growth may be false. The precursor's carbon has no sink in the model's main runs, so any that stays shuts the face, and limits the growth by assumption. A lack of deposition by the precursor alone, or a window's upper end, is therefore no sign that it's stable. In the other limit, if its carbon can also become graphite with no barrier, which may be too easy, the precursor alone first goes on depositing at 175 °C in rev-vdW-DF2. Only bare C atoms and chains become graphite, so any other fragments can jam the face, and delay that by over 100 K.", "r²SCAN+rVV10": 323.0, "optB88-vdW": 323.0}]}, {"quantity": "the lowest temperature at which the precursor by itself goes on depositing if its carbon can also become graphite with no barrier, in K", "methods_and_checks": ["Our own mean-field simulations of thermal ALD on one face of the film, every 25 °C from 50 to 650 °C, with rate constants from plane-wave DFT: rev-vdW-DF2's structures and vibrations, and each functional's single points. Doses are 10 Pa of the precursor for 2 s and 100 Pa of each co-reactant for 10 s. optB88-vdW is close kin to rev-vdW-DF2, and RPBE has no dispersion, which can give a molecule a false barrier to landing. The model has only the film's own surface and buries free carbon only where a quantity says so, so it can miss the decomposition that ends a real window. It assumes that by-products never return, so that an uphill cycle can run, that a dose of Si or B limits itself, and that just one layer of a compound film can react in a cycle, and mixes freely. It also assumes that H and a co-reactant's own species don't crowd the precursor's, though in DFT's layers they do. Many windows rest on that, so a note gives rev-vdW-DF2's value with shared crowding where it differs. Each cycle has its own list of steps, whose choice can change a carbon-bearing precursor's growth hundreds of times, and decide whether there is any. A full layer can jam, since a step's products need their whole size in it, which can give a false lack of growth. Growth can be very sensitive to those sizes: making one residue 7% smaller cut one cycle's a hundredfold, and giving fragments that differ only in H their own sizes, in place of one, moved some onsets by over 200 K, in several functionals alike. Growth counts as the film's where it's near its composition, the precursor doesn't go on depositing with its residues, and no one foreign solid stays favoured, with over one atom a nm² of its foreign elements on the face, through all the doses (in unlimited growth, the precursor's) of the last cycle, or of most of the last ones where they swing. One usually is after some dose, so a real film may be impure. Growth doesn't count as self-limited where a longer dose of the precursor, or of a co-reactant with Al or Zn, was found to raise the deposit steeply, to several layers. All four functionals put every checked deposition from a halide, a carbonyl or RuO4 too far uphill, by about half of its enthalpy's mean size, so a lack of growth, or etching, may be false even where they agree. This model missed our pass mark against published processes (70% of each outcome right, and temperatures within 50 K, better than guessing their median and 75% in order). So did an earlier version, whose cases guided its changes. It ran at its own doses, on flat faces, and is fitted to no case, but wasn't built blind to any. Growth counted, self-limited or not, at any temperature that the paper tried, unless one foreign solid stayed favoured. The figures are rev-vdW-DF2's. Its new cases are too few for a pass. Of 6 processes that grew the metal, it grew it in 3, but all of those are just old cases with one more dose. In 6 that grew an oxide or a nitride, it grew no metal, but nothing else either. For 7 precursors, its temperatures of decomposition were a mean 219 K from the published ones (42% of the absolute temperature; +162 K with its sign), or 120 K (23%; +40 K) if their carbon can become graphite, against 85 K for guessing their median. Many of the published ones are only upper bounds, and one is disputed. On the old cases, which are no test of the changes, it grew the metal in 19 of the 24 that did (RPBE in 4, and rev-vdW-DF2 in 2 if every adsorbate crowds every other), and wrongly in 3 of the 11 that didn't. It was off by 78 K (16%; +58 K) in 18 lowest reported temperatures of growth, against 47 K for guessing, and by 267 K (50%; +255 K) in 8 of decomposition, or 126 K (24%; +37 K) with graphite, against 86 K. Temperatures outside 50 to 650 °C count as those ends, and without graphite 9 of the 15 precursors didn't decompose below 650 °C. Most of the processes that grew the metal burn the ligands of Ru, Rh or Ir, and none confirms the model's growth from a chloride, or of a silicide or an aluminide. The model also missed our pass mark on published processes for Co, Cu, Ni, Pt, W and four nitrides, with no silicide or aluminide among them. They were listed beforehand, but the model was then changed after runs on closely related cycles, and a few weren't calculated. In rev-vdW-DF2 it grew the metal in 13 of 15 that did (7 if every adsorbate crowds every other, and 4 in RPBE), though two of those were only a Cu precursor's own decomposition. The count stayed at 13 until more of nitrogen's steps were added, which made it 14, but that came after these results had been seen, so the gain is no test. It grew the metal in just 2 of 12 more that had been set aside as poorer tests. It grew a conducting nitride in 2 of 10 that did, and only from 450 °C. Of 28 that gave an oxide, another nitride or nothing, it wrongly grew the conductor in 11 (4 with that crowding), and nothing in 14. With O₂ or O₃ as the only co-reactant, all 12 processes of Co, Cu, Ni and W really gave oxides, but it gave the metal in 7. It was off by a mean 122 K (23% of the absolute temperature; +89 K with its sign) in 11 lowest reported temperatures of growth, most of all on the nitrides, against 79 K for guessing their median. In 11 temperatures of decomposition, many only bounds and none on Cu or Ni, it was off by 264 K (51%; +264 K), or 135 K (26%; +84 K) with graphite, against 66 K. Those figures count as 650 °C the 2 that didn't grow below that, and the 7 that didn't decompose (1 with graphite)."], "members": [{"member": "Mo₃Si(110)", "note": "No temperature can be given in RPBE. With shared crowding, 423 K. Any metal from the precursor by itself grows at this compound face's rates, though it would soon cover the face, so such growth may be false. The precursor's carbon has no sink in the model's main runs, so any that stays shuts the face, and limits the growth by assumption. A lack of deposition by the precursor alone, or a window's upper end, is therefore no sign that it's stable. In the other limit, if its carbon can also become graphite with no barrier, which may be too easy, the precursor alone first goes on depositing at 100 °C in rev-vdW-DF2. Only bare C atoms and chains become graphite, so any other fragments can jam the face, and delay that by over 100 K. Near or below the simulated amounts of N*, DFT's layers rebuild the face or react, so their saturation is unsure, and a real face may go on reacting.", "r²SCAN+rVV10": 448.0}, {"member": "Mo₅Si₃(110)", "note": "No temperature can be given in RPBE. Any metal from the precursor by itself grows at this compound face's rates, though it would soon cover the face, so such growth may be false. The precursor's carbon has no sink in the model's main runs, so any that stays shuts the face, and limits the growth by assumption. A lack of deposition by the precursor alone, or a window's upper end, is therefore no sign that it's stable. In the other limit, if its carbon can also become graphite with no barrier, which may be too easy, the precursor alone first goes on depositing at 200 °C in rev-vdW-DF2. Only bare C atoms and chains become graphite, so any other fragments can jam the face, and delay that by over 100 K.", "rev-vdW-DF2": 473.0, "r²SCAN+rVV10": 498.0, "optB88-vdW": 473.0}, {"member": "hexagonal MoSi₂(10-11)", "note": "No temperature can be given in RPBE. Perhaps lower in rev-vdW-DF2 and optB88-vdW. Any metal from the precursor by itself grows at this compound face's rates, though it would soon cover the face, so such growth may be false. The precursor's carbon has no sink in the model's main runs, so any that stays shuts the face, and limits the growth by assumption. A lack of deposition by the precursor alone, or a window's upper end, is therefore no sign that it's stable. In the other limit, if its carbon can also become graphite with no barrier, which may be too easy, the precursor alone first goes on depositing at 50 °C in rev-vdW-DF2. Only bare C atoms and chains become graphite, so any other fragments can jam the face, and delay that by over 100 K. Near or below the simulated amounts of N*, DFT's layers rebuild the face or react, so their saturation is unsure, and a real face may go on reacting.", "rev-vdW-DF2": 323.0, "r²SCAN+rVV10": 348.0, "optB88-vdW": 323.0}, {"member": "tetragonal MoSi₂(110)", "note": "No temperature can be given in RPBE. Any metal from the precursor by itself grows at this compound face's rates, though it would soon cover the face, so such growth may be false. The precursor's carbon has no sink in the model's main runs, so any that stays shuts the face, and limits the growth by assumption. A lack of deposition by the precursor alone, or a window's upper end, is therefore no sign that it's stable. In the other limit, if its carbon can also become graphite with no barrier, which may be too easy, the precursor alone first goes on depositing at 225 °C in rev-vdW-DF2. Only bare C atoms and chains become graphite, so any other fragments can jam the face, and delay that by over 100 K.", "rev-vdW-DF2": 498.0, "r²SCAN+rVV10": 523.0, "optB88-vdW": 473.0}, {"member": "tetragonal MoSi₂(112)", "note": "No temperature can be given in RPBE. Any metal from the precursor by itself grows at this compound face's rates, though it would soon cover the face, so such growth may be false. The precursor's carbon has no sink in the model's main runs, so any that stays shuts the face, and limits the growth by assumption. A lack of deposition by the precursor alone, or a window's upper end, is therefore no sign that it's stable. In the other limit, if its carbon can also become graphite with no barrier, which may be too easy, the precursor alone first goes on depositing at 175 °C in rev-vdW-DF2. Only bare C atoms and chains become graphite, so any other fragments can jam the face, and delay that by over 100 K.", "rev-vdW-DF2": 448.0, "r²SCAN+rVV10": 498.0, "optB88-vdW": 448.0}]}, {"quantity": "the width of the film's window of self-limited growth up to 400 °C, in K (25 for each temperature in it)", "methods_and_checks": ["Our own mean-field simulations of thermal ALD on one face of the film, every 25 °C from 50 to 650 °C, with rate constants from plane-wave DFT: rev-vdW-DF2's structures and vibrations, and each functional's single points. Doses are 10 Pa of the precursor for 2 s and 100 Pa of each co-reactant for 10 s. optB88-vdW is close kin to rev-vdW-DF2, and RPBE has no dispersion, which can give a molecule a false barrier to landing. The model has only the film's own surface and buries free carbon only where a quantity says so, so it can miss the decomposition that ends a real window. It assumes that by-products never return, so that an uphill cycle can run, that a dose of Si or B limits itself, and that just one layer of a compound film can react in a cycle, and mixes freely. It also assumes that H and a co-reactant's own species don't crowd the precursor's, though in DFT's layers they do. Many windows rest on that, so a note gives rev-vdW-DF2's value with shared crowding where it differs. Each cycle has its own list of steps, whose choice can change a carbon-bearing precursor's growth hundreds of times, and decide whether there is any. A full layer can jam, since a step's products need their whole size in it, which can give a false lack of growth. Growth can be very sensitive to those sizes: making one residue 7% smaller cut one cycle's a hundredfold, and giving fragments that differ only in H their own sizes, in place of one, moved some onsets by over 200 K, in several functionals alike. Growth counts as the film's where it's near its composition, the precursor doesn't go on depositing with its residues, and no one foreign solid stays favoured, with over one atom a nm² of its foreign elements on the face, through all the doses (in unlimited growth, the precursor's) of the last cycle, or of most of the last ones where they swing. One usually is after some dose, so a real film may be impure. Growth doesn't count as self-limited where a longer dose of the precursor, or of a co-reactant with Al or Zn, was found to raise the deposit steeply, to several layers. All four functionals put every checked deposition from a halide, a carbonyl or RuO4 too far uphill, by about half of its enthalpy's mean size, so a lack of growth, or etching, may be false even where they agree. This model missed our pass mark against published processes (70% of each outcome right, and temperatures within 50 K, better than guessing their median and 75% in order). So did an earlier version, whose cases guided its changes. It ran at its own doses, on flat faces, and is fitted to no case, but wasn't built blind to any. Growth counted, self-limited or not, at any temperature that the paper tried, unless one foreign solid stayed favoured. The figures are rev-vdW-DF2's. Its new cases are too few for a pass. Of 6 processes that grew the metal, it grew it in 3, but all of those are just old cases with one more dose. In 6 that grew an oxide or a nitride, it grew no metal, but nothing else either. For 7 precursors, its temperatures of decomposition were a mean 219 K from the published ones (42% of the absolute temperature; +162 K with its sign), or 120 K (23%; +40 K) if their carbon can become graphite, against 85 K for guessing their median. Many of the published ones are only upper bounds, and one is disputed. On the old cases, which are no test of the changes, it grew the metal in 19 of the 24 that did (RPBE in 4, and rev-vdW-DF2 in 2 if every adsorbate crowds every other), and wrongly in 3 of the 11 that didn't. It was off by 78 K (16%; +58 K) in 18 lowest reported temperatures of growth, against 47 K for guessing, and by 267 K (50%; +255 K) in 8 of decomposition, or 126 K (24%; +37 K) with graphite, against 86 K. Temperatures outside 50 to 650 °C count as those ends, and without graphite 9 of the 15 precursors didn't decompose below 650 °C. Most of the processes that grew the metal burn the ligands of Ru, Rh or Ir, and none confirms the model's growth from a chloride, or of a silicide or an aluminide. The model also missed our pass mark on published processes for Co, Cu, Ni, Pt, W and four nitrides, with no silicide or aluminide among them. They were listed beforehand, but the model was then changed after runs on closely related cycles, and a few weren't calculated. In rev-vdW-DF2 it grew the metal in 13 of 15 that did (7 if every adsorbate crowds every other, and 4 in RPBE), though two of those were only a Cu precursor's own decomposition. The count stayed at 13 until more of nitrogen's steps were added, which made it 14, but that came after these results had been seen, so the gain is no test. It grew the metal in just 2 of 12 more that had been set aside as poorer tests. It grew a conducting nitride in 2 of 10 that did, and only from 450 °C. Of 28 that gave an oxide, another nitride or nothing, it wrongly grew the conductor in 11 (4 with that crowding), and nothing in 14. With O₂ or O₃ as the only co-reactant, all 12 processes of Co, Cu, Ni and W really gave oxides, but it gave the metal in 7. It was off by a mean 122 K (23% of the absolute temperature; +89 K with its sign) in 11 lowest reported temperatures of growth, most of all on the nitrides, against 79 K for guessing their median. In 11 temperatures of decomposition, many only bounds and none on Cu or Ni, it was off by 264 K (51%; +264 K), or 135 K (26%; +84 K) with graphite, against 66 K. Those figures count as 650 °C the 2 that didn't grow below that, and the 7 that didn't decompose (1 with graphite)."], "members": [{"member": "Mo₃Si(110)", "note": "Any metal from the precursor by itself grows at this compound face's rates, though it would soon cover the face, so such growth may be false. The precursor's carbon has no sink in the model's main runs, so any that stays shuts the face, and limits the growth by assumption. A lack of deposition by the precursor alone, or a window's upper end, is therefore no sign that it's stable. In the other limit, if its carbon can also become graphite with no barrier, which may be too easy, the precursor alone first goes on depositing at 100 °C in rev-vdW-DF2. Only bare C atoms and chains become graphite, so any other fragments can jam the face, and delay that by over 100 K. Growth counts as self-limited at 225 and 375 to 500 °C in rev-vdW-DF2; 300 and 475 to 650 °C in r²SCAN+rVV10; 275 to 450 °C in optB88-vdW, though it's unlimited at a lower temperature. Only thresholds tell the two apart, so it may still rise in step with the dose. Near or below the simulated amounts of N*, DFT's layers rebuild the face or react, so their saturation is unsure, and a real face may go on reacting.", "rev-vdW-DF2": 0.0, "r²SCAN+rVV10": 0.0, "optB88-vdW": 0.0, "RPBE": 0.0}, {"member": "Mo₅Si₃(110)", "note": "Any metal from the precursor by itself grows at this compound face's rates, though it would soon cover the face, so such growth may be false. The precursor's carbon has no sink in the model's main runs, so any that stays shuts the face, and limits the growth by assumption. A lack of deposition by the precursor alone, or a window's upper end, is therefore no sign that it's stable. In the other limit, if its carbon can also become graphite with no barrier, which may be too easy, the precursor alone first goes on depositing at 200 °C in rev-vdW-DF2. Only bare C atoms and chains become graphite, so any other fragments can jam the face, and delay that by over 100 K.", "rev-vdW-DF2": 0.0, "r²SCAN+rVV10": 0.0, "optB88-vdW": 0.0, "RPBE": 0.0}, {"member": "hexagonal MoSi₂(10-11)", "note": "Any metal from the precursor by itself grows at this compound face's rates, though it would soon cover the face, so such growth may be false. The precursor's carbon has no sink in the model's main runs, so any that stays shuts the face, and limits the growth by assumption. A lack of deposition by the precursor alone, or a window's upper end, is therefore no sign that it's stable. In the other limit, if its carbon can also become graphite with no barrier, which may be too easy, the precursor alone first goes on depositing at 50 °C in rev-vdW-DF2. Only bare C atoms and chains become graphite, so any other fragments can jam the face, and delay that by over 100 K. Near or below the simulated amounts of N*, DFT's layers rebuild the face or react, so their saturation is unsure, and a real face may go on reacting.", "rev-vdW-DF2": 0.0, "r²SCAN+rVV10": 0.0, "optB88-vdW": 0.0, "RPBE": 0.0}, {"member": "tetragonal MoSi₂(110)", "note": "Any metal from the precursor by itself grows at this compound face's rates, though it would soon cover the face, so such growth may be false. The precursor's carbon has no sink in the model's main runs, so any that stays shuts the face, and limits the growth by assumption. A lack of deposition by the precursor alone, or a window's upper end, is therefore no sign that it's stable. In the other limit, if its carbon can also become graphite with no barrier, which may be too easy, the precursor alone first goes on depositing at 225 °C in rev-vdW-DF2. Only bare C atoms and chains become graphite, so any other fragments can jam the face, and delay that by over 100 K. Growth counts as self-limited at 525 to 650 °C in rev-vdW-DF2; 525 to 650 °C in r²SCAN+rVV10; 475 to 650 °C in optB88-vdW, though it's unlimited at a lower temperature. Only thresholds tell the two apart, so it may still rise in step with the dose. Up to 400 °C the film is etched as MoCl4 in only some functionals (400 °C in RPBE), so that may be their error. In rev-vdW-DF2 at 350 to 400 °C a dose converts or removes nearly all of the main solid in the one layer within reach, so with a deeper reach it might go on.", "rev-vdW-DF2": 0.0, "r²SCAN+rVV10": 0.0, "optB88-vdW": 0.0, "RPBE": 0.0}, {"member": "tetragonal MoSi₂(112)", "note": "Any metal from the precursor by itself grows at this compound face's rates, though it would soon cover the face, so such growth may be false. The precursor's carbon has no sink in the model's main runs, so any that stays shuts the face, and limits the growth by assumption. A lack of deposition by the precursor alone, or a window's upper end, is therefore no sign that it's stable. In the other limit, if its carbon can also become graphite with no barrier, which may be too easy, the precursor alone first goes on depositing at 175 °C in rev-vdW-DF2. Only bare C atoms and chains become graphite, so any other fragments can jam the face, and delay that by over 100 K.", "rev-vdW-DF2": 0.0, "r²SCAN+rVV10": 0.0, "optB88-vdW": 0.0, "RPBE": 0.0}], "agreement": {"margin": 25.0, "all methods but RPBE": {"on_each_member's_sign": {"agree": 0, "disagree": 0, "too_close_to_tell": 5}, "on_each_pair's_order": {"agree": 0, "disagree": 0, "too_close_to_tell": 10}}, "all methods": {"on_each_member's_sign": {"agree": 0, "disagree": 0, "too_close_to_tell": 5}, "on_each_pair's_order": {"agree": 0, "disagree": 0, "too_close_to_tell": 10}}, "r²SCAN+rVV10 against rev-vdW-DF2": {"on_each_member's_sign": {"agree": 0, "disagree": 0, "too_close_to_tell": 5}, "on_each_pair's_order": {"agree": 0, "disagree": 0, "too_close_to_tell": 10}, "mean_difference": 0.0, "mean_absolute_difference_as_percent_of_the_mean_size": null, "mean_absolute_difference_in_changes_between_members_as_percent_of_their_mean_size": null}, "optB88-vdW against rev-vdW-DF2": {"on_each_member's_sign": {"agree": 0, "disagree": 0, "too_close_to_tell": 5}, "on_each_pair's_order": {"agree": 0, "disagree": 0, "too_close_to_tell": 10}, "mean_difference": 0.0, "mean_absolute_difference_as_percent_of_the_mean_size": null, "mean_absolute_difference_in_changes_between_members_as_percent_of_their_mean_size": null}, "RPBE against rev-vdW-DF2": {"on_each_member's_sign": {"agree": 0, "disagree": 0, "too_close_to_tell": 5}, "on_each_pair's_order": {"agree": 0, "disagree": 0, "too_close_to_tell": 10}, "mean_difference": 0.0, "mean_absolute_difference_as_percent_of_the_mean_size": null, "mean_absolute_difference_in_changes_between_members_as_percent_of_their_mean_size": null}}}]}